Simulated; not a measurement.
{"material": "Pnma SnSe(100) on I-42d CuAlTe₂(110)", "family": "junctions of semiconductors and insulators", "design": {"substrate": "CuAlTe2", "film": "SnSe", "fit": 1}, "method": "One abrupt interface between two stoichiometric slabs in vacuum, at 0 K, with the film strained to the substrate. Indices are on the axes of each space group's standard setting. Each crystal was relaxed beforehand in r²SCAN+rVV10 in VASP. The learned potential PET-MAD ranked its faces and endings, and with D3 chose the arrangement, and but for magnetic metals and some other magnets set the film's thinning and inner displacements and each slab's far face, which DFT holds as they are. r²SCAN+rVV10 in our DFT code (PAW, 480 eV, dipole correction) relaxed up to 6 Å on each side of the interface, and the same atoms of each slab alone, for up to three pairs of endings. The values are those of the pair with the highest work of separation less the cost of its two cuts, which is the potential's less what the bare slabs gain in DFT. Band edges are those of the unstrained bulk crystals in HSE06, plus any spin–orbit shift from r²SCAN in VASP, lined up by the atoms' potentials in each slab's middle, and followed to the interface along any field there.", "check_against_measurements": {"summary": "The valence offsets were compared with published measurements on 103 pairs, whatever face was measured, and the conduction offsets on 40, many of them derived from measured gaps. They were 0.91 and 0.93 eV off (root mean square). Half of the valence offsets were within 0.38 eV, but 19 missed by over 1 eV, and the worst by 3.9 eV. Sorted afterwards, those with a face that is said to be made neutral by a partly filled plane, or with a warning of a field, did no better than predicting no change, and those with a gap of over 6 eV were about 1.2 eV off. The work and the dipole are unchecked. About a fifth of the library was added after this comparison: most of its magnets, ordered alloys and semimetals, every crystal of over 24 atoms, and those with Pr, Nd or a noble gas.", "properties": {"valence offset": {"bar": "missed, with a mean error in a change of 0.92 eV, against a bar of 0.35 and 1.76 for predicting no change", "least_change_taken_as_resolved": "0.95 eV"}, "conduction offset": {"bar": "missed, with a mean error in a change of 0.70 eV, against a bar of 0.35 and 1.42 for predicting no change", "least_change_taken_as_resolved": "0.95 eV"}}}, "known_limit": "Our DFT code often warns that a k-mesh, which is shifted off Γ, lacks the crystal's symmetry. For 107 bulk crystals with that warning, the HSE06 gaps were within 0.1 eV of VASP's. Its effect on the slabs is untested.", "warnings": ["Nothing tests how far the two crystals would react in time, or whether this interface could be grown. Other faces, endings or oxygen contents can give very different values."], "caution": "Some of these results are doubtful; see the notes after them.", "substrate": {"formula": "CuAlTe2", "space_group": "I-42d", "lattice_lengths_A": [6.017, 6.017, 11.96], "face": "(110)", "cells_in_the_ending": 1, "outer_planes_before_relaxing": "CuAlTe₂, CuAlTe₂ at 2.2 Å", "on_the_relaxed_bare_face": "each element's outermost atom lies at a depth of 0.0 Å for Te, 1.0 Å for Cu and 1.1 Å for Al", "hse06_gap_eV": 2.11, "r2scan_rvv10_gap_without_spin_orbit_coupling_eV": 1.69, "spin_orbit_coupling_included": true, "bare_ionisation_energy_eV": 5.32, "bare_electron_affinity_eV": 3.21}, "film": {"formula": "SnSe", "space_group": "Pnma", "lattice_lengths_A": [11.486, 4.112, 4.608], "face": "(100)", "cells_in_the_ending": 1, "outer_planes_before_relaxing": "Sn, Se at 0.3 Å, Se at 2.7 Å", "on_the_relaxed_bare_face": "each element's outermost atom lies at a depth of 0.0 Å for Sn and 0.3 Å for Se", "note": "The lattice lengths are the unstrained crystal's, and the bare levels the strained film's.", "hse06_gap_eV": 0.98, "r2scan_rvv10_gap_without_spin_orbit_coupling_eV": 0.84, "spin_orbit_coupling_included": true, "bare_ionisation_energy_eV": 4.72, "bare_electron_affinity_eV": 3.74}, "fit": "8 cells of SnSe(100) on 3 of CuAlTe₂(110), with [010] along [1-10], in 152.7 Å² and 236 atoms; the film is strained by +3.5% and −2.7% in the plane and +0.1% along its normal", "values": {"valence_offset_eV": -0.14, "conduction_offset_eV": -1.27, "work_of_separation_J_per_m2": 0.28, "shortest_distance_across_A": 2.46, "interface_dipole_eV": -0.74, "alignment": "between types I and II, as the two valence edges are nearly level"}, "standard_errors": {}, "definitions": {"valence_offset_eV": "The film's valence edge less the substrate's.", "conduction_offset_eV": "The film's conduction edge less the substrate's.", "work_of_separation_J_per_m2": "The energy to part the interface into two relaxed slabs, with the film still strained.", "shortest_distance_across_A": "The shortest distance between an atom of the substrate and one of the film.", "interface_dipole_eV": "How far joining raises the film's levels against the substrate's, from where a common vacuum level puts them."}, "search": ["the learned potential PET-MAD, with D3's dispersion, relaxed 32 placings, and has a work of separation of 0.29 J/m² for this one", "CuAlTe₂ ends, before relaxing and in one cell of its face, in CuAlTe₂, CuAlTe₂ at 2.2 Å", "SnSe ends, before relaxing and in one cell of its face, in Sn, Se at 0.3 Å, Se at 2.7 Å"], "other_endings": [], "bonding": "shortest distance across 2.46 Å (Se–Al, the film's atom first); contacts within 1.17 times their covalent radii and 0.7 Å of both atoms' shortest: Se–Al 1.3 per nm² at 2.46–2.49 Å, Sn–Te 2.0 per nm² at 3.03–3.20 Å", "structure": {"cell_A": [[4.933, 6.934, 0.0], [-17.085, 6.934, 0.0], [0.0, 0.0, 56.0]], "symbols": "Te Cu Al Te Te Cu Al Te Te Cu Al Te Te Cu Al Te Te Cu Al Te Te Cu Al Te Te Cu Al Te Te Cu Al Te Te Cu Al Te Te Cu Al Te Te Cu Al Te Te Cu Al Te Te Cu Al Te Te Cu Al Te Te Cu Al Te Te Cu Al Te Te Cu Al Te Te Cu Al Te Te Cu Al Te Te Cu Al Te Te Cu Al Te Te Cu Al Te Te Cu Al Te Te Cu Al Te Te Cu Al Te Te Cu Al Te Te Cu Al Te Sn Se Se Sn Sn Se Se Sn Sn Se Se Sn Sn Se Se Sn Sn Se Se Sn Sn Se Se Sn Sn Se Se Sn Sn Se Se Sn Sn Se Se Sn Sn Se Se Sn Sn Se Se Sn Sn Se Se Sn Sn Se Se Sn Sn Se Se Sn Sn Se Se Sn Sn Se Se Sn Sn Se Se Sn Sn Se Se Sn Sn Se Se Sn Sn Se Se Sn Sn Se Se Sn Sn Se Se Sn Sn Se Se Sn Sn Se Se Sn Sn Se Se Sn Sn Se Se Sn Sn Se Se Sn Sn Se Se Sn Sn Se Se Sn Sn Se Se Sn Sn Se Se Sn Sn Se Se Sn", "substrate_atoms": 108, "positions_from_the_learned_potential_A": [[-12.34, 6.09, 7.91], [-0.4, 0.31, 8.61], [-7.87, 10.58, 8.7], [-9.84, 9.5, 7.57], [-10.93, 12.93, 10.08], [-10.59, 10.33, 9.86], [-13.43, 7.01, 10.08], [-5.91, 9.62, 10.1], [-9.69, 9.53, 12.16], [-7.25, 10.41, 12.15], [-12.16, 13.83, 12.21], [-12.24, 6.05, 12.23], [-6.08, 9.5, 14.28], [-13.42, 6.93, 14.32], [-10.95, 10.4, 14.32], [-10.91, 13.03, 14.36], [-12.18, 6.1, 16.41], [-12.15, 13.87, 16.45], [-7.28, 10.4, 16.45], [-9.75, 9.5, 16.49], [-10.96, 12.97, 18.54], [-10.95, 10.4, 18.58], [-13.42, 6.93, 18.58], [-6.04, 9.56, 18.62], [-9.69, 9.57, 20.63], [-7.27, 10.4, 20.72], [-17.06, 6.94, 20.69], [-12.18, 6.03, 20.71], [-6.16, 9.55, 22.86], [-13.25, 6.85, 22.88], [-10.87, 10.41, 22.81], [-10.79, 13.04, 22.78], [-12.37, 6.1, 25.15], [-10.21, 7.11, 24.41], [-7.28, 10.43, 25.12], [-9.81, 9.56, 25.01], [2.34, 6.09, 7.91], [-2.81, 7.24, 8.61], [1.87, 3.65, 8.7], [-0.09, 2.57, 7.57], [-1.19, 6.0, 10.08], [-0.84, 3.4, 9.86], [1.24, 7.01, 10.08], [-13.24, 9.62, 10.1], [0.06, 2.6, 12.16], [-14.59, 10.41, 12.15], [-2.42, 6.9, 12.21], [2.44, 6.05, 12.23], [-13.42, 9.5, 14.28], [1.26, 6.93, 14.32], [-1.2, 3.47, 14.32], [-1.17, 6.1, 14.36], [2.5, 6.1, 16.41], [-2.41, 6.93, 16.45], [-14.62, 10.4, 16.45], [-0.01, 2.57, 16.49], [-1.21, 6.04, 18.54], [-1.2, 3.47, 18.58], [1.26, 6.93, 18.58], [-13.38, 9.56, 18.62], [-0.01, 2.63, 20.68], [2.43, 3.47, 20.74], [-2.41, 6.94, 20.7], [2.48, 6.05, 20.74], [-13.32, 9.45, 22.73], [1.4, 6.71, 23.0], [-1.35, 3.4, 22.84], [-1.11, 6.02, 22.81], [2.59, 6.17, 25.2], [-0.27, 0.29, 24.3], [2.15, 3.97, 24.09], [0.04, 2.72, 24.95], [-5.0, 6.09, 7.91], [-10.15, 7.24, 8.61], [-5.47, 3.65, 8.7], [-2.5, 9.5, 7.57], [-8.53, 6.0, 10.08], [-8.18, 3.4, 9.86], [-6.09, 7.01, 10.08], [-3.5, 2.68, 10.1], [-2.35, 9.53, 12.16], [-4.85, 3.47, 12.15], [-9.76, 6.9, 12.21], [-4.9, 6.05, 12.23], [-3.68, 2.57, 14.28], [-6.08, 6.93, 14.32], [-3.61, 10.4, 14.32], [-8.51, 6.1, 14.36], [-4.84, 6.1, 16.41], [-9.75, 6.93, 16.45], [-4.87, 3.47, 16.45], [-2.41, 9.5, 16.49], [-8.55, 6.04, 18.54], [-3.61, 10.4, 18.58], [-6.08, 6.93, 18.58], [-3.63, 2.63, 18.62], [-2.36, 9.56, 20.65], [-4.81, 3.38, 20.83], [-9.73, 6.95, 20.69], [-4.86, 5.99, 20.72], [-3.78, 2.46, 23.04], [-6.09, 6.99, 22.73], [-3.7, 10.41, 22.74], [-8.5, 6.11, 22.83], [-5.0, 6.15, 24.87], [-2.72, 7.02, 24.44], [-5.08, 3.6, 25.17], [-2.54, 9.5, 24.87], [-1.07, 5.91, 48.43], [-3.8, 5.24, 48.16], [-0.74, 5.67, 45.74], [-4.14, 5.49, 45.47], [-2.11, 6.64, 42.68], [-5.55, 6.46, 42.35], [-2.49, 6.89, 39.96], [-5.17, 6.2, 39.63], [-1.14, 5.95, 36.93], [-3.83, 5.25, 36.6], [-0.76, 5.69, 34.21], [-4.2, 5.52, 33.88], [-2.2, 6.7, 30.89], [-5.44, 6.4, 30.93], [-2.48, 6.92, 28.18], [-5.29, 6.32, 27.93], [-14.5, 10.24, 48.43], [-0.15, 2.64, 48.16], [-14.17, 10.01, 45.74], [-0.49, 2.89, 45.47], [1.55, 4.04, 42.68], [-1.9, 3.86, 42.35], [1.16, 4.29, 39.96], [-1.51, 3.6, 39.63], [-14.57, 10.28, 36.93], [-0.17, 2.65, 36.6], [-14.19, 10.03, 34.21], [-0.55, 2.92, 33.88], [1.55, 4.04, 31.08], [-1.89, 3.87, 30.79], [1.19, 4.3, 28.4], [-1.52, 3.62, 28.06], [-10.85, 7.64, 48.43], [-13.58, 6.97, 48.16], [-10.51, 7.41, 45.74], [-13.92, 7.22, 45.47], [-11.88, 8.37, 42.68], [-15.33, 8.19, 42.35], [-12.27, 8.62, 39.96], [-14.94, 7.94, 39.63], [-10.92, 7.68, 36.93], [-13.6, 6.99, 36.6], [-10.54, 7.43, 34.21], [-13.98, 7.25, 33.88], [-11.8, 8.3, 31.15], [-15.26, 8.19, 30.75], [-12.12, 8.53, 28.42], [-14.86, 7.86, 28.05], [-7.19, 5.04, 48.43], [-9.92, 4.37, 48.16], [-6.86, 4.81, 45.74], [-10.26, 4.62, 45.47], [-8.23, 5.77, 42.68], [-11.67, 5.59, 42.35], [-8.61, 6.02, 39.96], [-11.29, 5.34, 39.63], [-7.27, 5.08, 36.93], [-9.95, 4.39, 36.6], [-6.88, 4.82, 34.21], [-10.32, 4.65, 33.88], [-8.18, 5.76, 31.02], [-11.57, 5.51, 30.96], [-8.52, 6.0, 28.28], [-11.36, 5.49, 28.14], [-3.54, 2.44, 48.43], [-1.33, 8.71, 48.16], [-3.2, 2.21, 45.74], [-1.68, 8.96, 45.47], [-4.57, 3.17, 42.68], [-3.08, 9.92, 42.35], [-4.96, 3.42, 39.96], [-2.7, 9.67, 39.63], [-3.61, 2.48, 36.93], [-1.36, 8.72, 36.6], [-3.23, 2.22, 34.21], [-1.74, 8.98, 33.88], [-4.41, 3.05, 31.54], [-2.96, 9.89, 30.9], [-4.95, 3.41, 27.63], [-2.85, 9.74, 28.06], [-12.04, 13.71, 48.43], [2.32, 6.11, 48.16], [-11.7, 13.47, 45.74], [1.98, 6.36, 45.47], [-0.92, 0.57, 42.68], [0.57, 7.32, 42.35], [-1.3, 0.82, 39.96], [0.95, 7.07, 39.63], [-12.11, 13.75, 36.93], [2.3, 6.12, 36.6], [-11.73, 13.49, 34.21], [1.92, 6.38, 33.88], [-0.9, 0.57, 31.05], [0.59, 7.35, 30.81], [-1.23, 0.81, 28.36], [0.95, 7.1, 28.05], [-8.38, 11.11, 48.43], [-11.11, 10.44, 48.16], [-8.05, 10.87, 45.74], [-11.45, 10.69, 45.47], [-9.41, 11.84, 42.68], [-12.86, 11.66, 42.35], [-9.8, 12.09, 39.96], [-12.48, 11.4, 39.63], [-8.45, 11.15, 36.93], [-11.13, 10.45, 36.6], [-8.07, 10.89, 34.21], [-11.51, 10.72, 33.88], [-9.34, 11.81, 31.16], [-12.82, 11.64, 30.79], [-9.65, 12.02, 28.43], [-12.39, 11.37, 28.11], [-4.73, 8.51, 48.43], [-7.46, 7.84, 48.16], [-4.39, 8.27, 45.74], [-7.8, 8.09, 45.47], [-5.76, 9.24, 42.68], [-9.2, 9.06, 42.35], [-6.15, 9.49, 39.96], [-8.82, 8.8, 39.63], [-4.8, 8.55, 36.93], [-7.48, 7.85, 36.6], [-4.42, 8.29, 34.21], [-7.86, 8.12, 33.88], [-5.54, 9.05, 31.61], [-9.05, 9.03, 30.91], [-6.33, 9.62, 27.22], [-8.98, 8.8, 28.15]], "relaxed_positions_A": [[-12.34, 6.09, 7.91], [-0.4, 0.31, 8.61], [-7.87, 10.58, 8.7], [-9.84, 9.5, 7.57], [-10.93, 12.93, 10.08], [-10.59, 10.33, 9.86], [-13.43, 7.01, 10.08], [-5.91, 9.62, 10.1], [-9.69, 9.53, 12.16], [-7.25, 10.41, 12.15], [-12.16, 13.83, 12.21], [-12.24, 6.05, 12.23], [-6.08, 9.5, 14.28], [-13.42, 6.93, 14.32], [-10.95, 10.4, 14.32], [-10.91, 13.03, 14.36], [-12.18, 6.1, 16.41], [-12.15, 13.87, 16.45], [-7.28, 10.4, 16.45], [-9.75, 9.5, 16.49], [-10.96, 12.97, 18.54], [-10.95, 10.4, 18.58], [-13.42, 6.93, 18.58], [-6.04, 9.56, 18.62], [-9.69, 9.58, 20.63], [-7.27, 10.41, 20.71], [-17.07, 6.94, 20.69], [-12.19, 6.04, 20.72], [-6.17, 9.53, 22.86], [-13.27, 6.87, 22.87], [-10.89, 10.43, 22.81], [-10.8, 13.05, 22.8], [-12.38, 6.12, 25.14], [-10.21, 7.12, 24.44], [-7.3, 10.44, 25.1], [-9.84, 9.57, 25.04], [2.34, 6.09, 7.91], [-2.81, 7.24, 8.61], [1.87, 3.65, 8.7], [-0.09, 2.57, 7.57], [-1.19, 6.0, 10.08], [-0.84, 3.4, 9.86], [1.24, 7.01, 10.08], [-13.24, 9.62, 10.1], [0.06, 2.6, 12.16], [-14.59, 10.41, 12.15], [-2.42, 6.9, 12.21], [2.44, 6.05, 12.23], [-13.42, 9.5, 14.28], [1.26, 6.93, 14.32], [-1.2, 3.47, 14.32], [-1.17, 6.1, 14.36], [2.5, 6.1, 16.41], [-2.41, 6.93, 16.45], [-14.62, 10.4, 16.45], [-0.01, 2.57, 16.49], [-1.21, 6.04, 18.54], [-1.2, 3.47, 18.58], [1.26, 6.93, 18.58], [-13.38, 9.56, 18.62], [-0.0, 2.64, 20.68], [2.44, 3.46, 20.73], [-2.41, 6.94, 20.7], [2.48, 6.04, 20.75], [-13.34, 9.45, 22.75], [1.4, 6.73, 23.01], [-1.34, 3.39, 22.85], [-1.1, 6.02, 22.82], [2.58, 6.21, 25.22], [-0.25, 0.28, 24.36], [2.13, 4.01, 24.09], [0.04, 2.71, 24.98], [-5.0, 6.09, 7.91], [-10.15, 7.24, 8.61], [-5.47, 3.65, 8.7], [-2.5, 9.5, 7.57], [-8.53, 6.0, 10.08], [-8.18, 3.4, 9.86], [-6.09, 7.01, 10.08], [-3.5, 2.68, 10.1], [-2.35, 9.53, 12.16], [-4.85, 3.47, 12.15], [-9.76, 6.9, 12.21], [-4.9, 6.05, 12.23], [-3.68, 2.57, 14.28], [-6.08, 6.93, 14.32], [-3.61, 10.4, 14.32], [-8.51, 6.1, 14.36], [-4.84, 6.1, 16.41], [-9.75, 6.93, 16.45], [-4.87, 3.47, 16.45], [-2.41, 9.5, 16.49], [-8.55, 6.04, 18.54], [-3.61, 10.4, 18.58], [-6.08, 6.93, 18.58], [-3.63, 2.63, 18.62], [-2.37, 9.57, 20.65], [-4.83, 3.39, 20.82], [-9.73, 6.95, 20.7], [-4.87, 5.99, 20.74], [-3.78, 2.46, 23.03], [-6.1, 6.99, 22.74], [-3.71, 10.42, 22.75], [-8.52, 6.11, 22.86], [-4.98, 6.15, 24.88], [-2.71, 7.02, 24.42], [-5.07, 3.59, 25.17], [-2.53, 9.48, 24.89], [-1.02, 5.89, 48.38], [-3.75, 5.22, 48.11], [-0.69, 5.65, 45.69], [-4.09, 5.47, 45.42], [-2.05, 6.61, 42.63], [-5.5, 6.43, 42.3], [-2.44, 6.87, 39.91], [-5.11, 6.18, 39.58], [-1.09, 5.92, 36.88], [-3.77, 5.23, 36.55], [-0.71, 5.67, 34.16], [-4.15, 5.49, 33.83], [-2.21, 6.71, 30.88], [-5.43, 6.4, 30.93], [-2.45, 6.9, 28.19], [-5.26, 6.3, 27.9], [-14.45, 10.22, 48.38], [-0.09, 2.62, 48.11], [-14.12, 9.98, 45.69], [-0.44, 2.87, 45.42], [1.6, 4.01, 42.63], [-1.84, 3.83, 42.3], [1.22, 4.27, 39.91], [-1.46, 3.58, 39.58], [-14.52, 10.26, 36.88], [-0.12, 2.63, 36.55], [-14.14, 10.0, 34.16], [-0.5, 2.89, 33.83], [1.55, 4.04, 31.06], [-1.88, 3.87, 30.78], [1.2, 4.3, 28.4], [-1.52, 3.62, 28.04], [-10.8, 7.62, 48.38], [-13.52, 6.95, 48.11], [-10.46, 7.38, 45.69], [-13.87, 7.2, 45.42], [-11.83, 8.35, 42.63], [-15.27, 8.17, 42.3], [-12.22, 8.6, 39.91], [-14.89, 7.91, 39.58], [-10.87, 7.66, 36.88], [-13.55, 6.96, 36.55], [-10.49, 7.4, 34.16], [-13.93, 7.23, 33.83], [-11.79, 8.3, 31.14], [-15.27, 8.19, 30.75], [-12.16, 8.57, 28.42], [-14.87, 7.88, 28.06], [-7.14, 5.02, 48.38], [-9.87, 4.35, 48.11], [-6.81, 4.78, 45.69], [-10.21, 4.6, 45.42], [-8.17, 5.75, 42.63], [-11.62, 5.57, 42.3], [-8.56, 6.0, 39.91], [-11.24, 5.31, 39.58], [-7.21, 5.06, 36.88], [-9.89, 4.36, 36.55], [-6.83, 4.8, 34.16], [-10.27, 4.63, 33.83], [-8.19, 5.77, 31.0], [-11.57, 5.52, 30.95], [-8.49, 5.98, 28.28], [-11.36, 5.49, 28.1], [-3.49, 2.42, 48.38], [-1.28, 8.69, 48.11], [-3.15, 2.18, 45.69], [-1.62, 8.94, 45.42], [-4.52, 3.15, 42.63], [-3.03, 9.9, 42.3], [-4.91, 3.4, 39.91], [-2.65, 9.65, 39.58], [-3.56, 2.46, 36.88], [-1.31, 8.7, 36.55], [-3.18, 2.2, 34.16], [-1.68, 8.96, 33.83], [-4.38, 3.03, 31.52], [-2.95, 9.89, 30.91], [-4.94, 3.42, 27.64], [-2.84, 9.73, 28.04], [-11.98, 13.69, 48.38], [2.37, 6.09, 48.11], [-11.65, 13.45, 45.69], [2.03, 6.34, 45.42], [-0.86, 0.55, 42.63], [0.62, 7.3, 42.3], [-1.25, 0.8, 39.91], [1.01, 7.05, 39.58], [-12.06, 13.72, 36.88], [2.35, 6.1, 36.55], [-11.67, 13.47, 34.16], [1.97, 6.36, 33.83], [-0.91, 0.58, 31.04], [0.6, 7.34, 30.8], [-1.23, 0.82, 28.36], [0.96, 7.09, 28.03], [-8.33, 11.09, 48.38], [-11.06, 10.42, 48.11], [-7.99, 10.85, 45.69], [-11.4, 10.67, 45.42], [-9.36, 11.81, 42.63], [-12.81, 11.63, 42.3], [-9.75, 12.07, 39.91], [-12.42, 11.38, 39.58], [-8.4, 11.12, 36.88], [-11.08, 10.43, 36.55], [-8.02, 10.87, 34.16], [-11.46, 10.69, 33.83], [-9.34, 11.82, 31.14], [-12.82, 11.66, 30.79], [-9.66, 12.03, 28.43], [-12.41, 11.38, 28.1], [-4.67, 8.49, 48.38], [-7.4, 7.82, 48.11], [-4.34, 8.25, 45.69], [-7.74, 8.07, 45.42], [-5.71, 9.21, 42.63], [-9.15, 9.03, 42.3], [-6.09, 9.47, 39.91], [-8.77, 8.78, 39.58], [-4.75, 8.52, 36.88], [-7.43, 7.83, 36.55], [-4.37, 8.27, 34.16], [-7.81, 8.09, 33.83], [-5.5, 9.03, 31.59], [-9.05, 9.03, 30.89], [-6.34, 9.64, 27.21], [-8.97, 8.78, 28.13]], "largest_force_eV_per_A": 0.037}, "notes_on_the_results": {"warnings": ["The joined cell has rearranged, moving an atom of Se in SnSe by 1.2 Å, and another search could end elsewhere."]}, "run_times": ["structure search with the learned potential PET-MAD and D3 (236 atoms): 508 s on 16 vCPUs (AMD EPYC).", "r²SCAN+rVV10 potentials and edges of a bulk crystal in our DFT code, 2 runs (8 atoms): 8 to 18 s each on 16 vCPUs (AMD EPYC).", "HSE06 band edges of a bulk crystal in our DFT code, 2 runs (8 atoms): 15 to 17 s each on 16 vCPUs (AMD EPYC).", "r²SCAN+rVV10 relaxation of a slab in our DFT code, 3 runs (108 to 236 atoms): 195 to 1,717 s each on 16 vCPUs (AMD EPYC, Intel Xeon).", "r²SCAN+rVV10 single point of a slab in our DFT code (236 atoms): 399 s on 60 vCPUs (AMD EPYC).", "r²SCAN+rVV10 single point of a slab in our DFT code, 2 runs (108 to 128 atoms): 148 to 279 s each on 16 vCPUs (AMD EPYC)."]}